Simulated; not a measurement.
{"material": "amorphous Si₄₉Al₂₇Sc₁₅Ti₉ oxide", "family": "silicate, aluminate and oxynitride glasses", "design": {"Al": 27, "Mg": 0, "Sr": 0, "La": 0, "Y": 0, "Sc": 15, "Ta": 0, "Ti": 9, "nitrogen": 0}, "nominal_atomic_percent": {"Si": 17.56, "Al": 9.68, "Sc": 5.38, "Ti": 3.23, "O": 64.16}, "method": "One small cell of this glass, which a learned potential quenched from the melt. r²SCAN in the DFT code relaxed the atoms without spin, in a cell whose volume the potential had set, and HSE06 was run on the result. A gap lies between a cell's highest filled and lowest empty levels at Γ, so tail and defect states count. The formation energy is from the elements' crystals and O₂ and N₂ molecules, with no correction. The quench is many orders of magnitude faster than any real melt's, and the glass has no hydrogen or pores, so a deposited film may be denser or lighter. This composition may crystallise or unmix when it is really melted.", "check_against_measurements": "None of these values has been checked against measurements.", "atoms_in_the_cell": {"Al": 8, "O": 52, "Sc": 4, "Si": 14, "Ti": 3}, "shows_crystalline_order": false, "formation_energy_ev_per_atom": -3.089, "r2scan_gap_ev": 3.1, "hse06_gap_ev": 4.403, "relaxation": {"converged": true, "steps": 8, "energy_change_ev": -0.127, "largest_force_left_ev_per_angstrom": 0.029}, "structure_from_the_learned_potential": {"cubic_cell_side_angstrom": 10.361, "positions_angstrom": {"Al": [[6.692, 1.391, 5.218], [2.209, 2.015, 1.702], [2.019, 1.318, 9.499], [9.272, 8.284, 5.484], [4.839, 7.808, 3.23], [6.979, 7.153, 0.707], [8.148, 3.471, 7.041], [1.004, 0.284, 5.153]], "O": [[4.879, 1.209, 5.124], [9.909, 6.423, 8.694], [4.704, 2.501, 8.412], [9.351, 4.917, 3.146], [7.815, 5.103, 7.496], [8.789, 0.005, 1.882], [3.6, 7.516, 2.078], [9.017, 2.56, 2.137], [6.486, 7.452, 2.677], [8.611, 7.688, 7.012], [7.214, 5.779, 4.678], [2.087, 7.581, 5.197], [10.023, 6.821, 4.73], [9.849, 3.341, 6.644], [3.497, 4.944, 1.587], [4.398, 8.934, 9.398], [8.631, 6.929, 1.511], [1.557, 1.645, 6.171], [3.924, 8.755, 6.802], [7.782, 2.177, 8.157], [4.633, 7.04, 4.808], [5.403, 3.345, 0.605], [5.884, 5.831, 0.812], [6.536, 8.962, 0.657], [1.609, 6.516, 0.468], [6.59, 10.126, 8.593], [10.222, 0.92, 3.967], [7.483, 7.02, 9.363], [8.317, 8.457, 4.053], [2.229, 3.682, 7.327], [9.172, 10.291, 8.567], [0.744, 2.084, 8.658], [5.008, 9.614, 3.402], [9.891, 4.712, 0.63], [1.511, 6.223, 2.945], [5.246, 0.834, 0.151], [3.388, 6.154, 6.945], [7.566, 0.364, 6.306], [1.865, 8.522, 8.435], [2.619, 10.214, 4.603], [1.29, 0.762, 0.66], [3.006, 0.479, 8.264], [1.718, 5.011, 5.213], [3.467, 1.454, 2.764], [6.96, 3.136, 5.604], [7.46, 1.02, 3.679], [4.239, 3.977, 5.748], [10.128, 8.482, 10.243], [0.116, 9.402, 6.074], [1.126, 3.266, 2.201], [3.097, 2.336, 0.106], [5.585, 4.278, 3.056]], "Sc": [[9.83, 10.352, 0.194], [10.307, 8.542, 8.142], [3.722, 1.989, 6.795], [7.11, 9.427, 2.729]], "Si": [[9.998, 3.893, 2.037], [4.704, 2.286, 10.004], [2.902, 4.761, 6.294], [1.212, 6.391, 4.502], [3.537, 7.448, 5.934], [2.607, 6.311, 1.731], [7.812, 0.59, 7.898], [5.108, 4.645, 1.502], [8.975, 1.203, 3.012], [3.286, 9.199, 8.244], [3.94, 0.434, 3.916], [0.834, 2.716, 7.192], [8.323, 6.471, 8.126], [5.704, 9.777, 9.876]], "Ti": [[8.387, 6.521, 3.398], [10.16, 6.531, 0.212], [5.941, 4.558, 4.787]]}}, "structure_relaxed_by_dft": {"cubic_cell_side_angstrom": 10.361, "positions_angstrom": {"Al": [[6.713, 1.367, 5.22], [2.209, 2.033, 1.688], [2.009, 1.315, 9.488], [9.248, 8.314, 5.486], [4.828, 7.821, 3.224], [6.992, 7.144, 0.717], [8.16, 3.463, 7.058], [1.007, 0.281, 5.151]], "O": [[4.888, 1.216, 5.123], [9.948, 6.401, 8.682], [4.77, 2.508, 8.404], [9.325, 4.922, 3.156], [7.823, 5.101, 7.484], [8.785, 0.0, 1.883], [3.592, 7.512, 2.078], [9.02, 2.564, 2.148], [6.476, 7.473, 2.663], [8.638, 7.675, 7.022], [7.15, 5.747, 4.634], [2.067, 7.577, 5.19], [10.01, 6.86, 4.678], [9.853, 3.32, 6.623], [3.505, 4.945, 1.552], [4.409, 8.914, 9.383], [8.643, 6.948, 1.555], [1.584, 1.646, 6.163], [3.896, 8.767, 6.799], [7.802, 2.177, 8.181], [4.6, 7.073, 4.799], [5.425, 3.318, 0.61], [5.927, 5.798, 0.838], [6.539, 8.948, 0.639], [1.602, 6.521, 0.469], [6.598, 10.13, 8.584], [10.227, 0.908, 3.956], [7.554, 6.994, 9.394], [8.262, 8.463, 4.075], [2.227, 3.679, 7.353], [9.176, 10.288, 8.588], [0.723, 2.051, 8.639], [5.014, 9.63, 3.391], [9.872, 4.733, 0.659], [1.529, 6.176, 2.951], [5.237, 0.814, 0.14], [3.364, 6.176, 6.951], [7.609, 0.371, 6.316], [1.85, 8.618, 8.464], [2.622, 10.206, 4.58], [1.27, 0.787, 0.655], [3.06, 0.516, 8.269], [1.672, 5.029, 5.26], [3.471, 1.47, 2.75], [6.969, 3.109, 5.619], [7.471, 1.002, 3.682], [4.192, 3.987, 5.759], [10.122, 8.474, 10.251], [0.105, 9.412, 6.078], [1.12, 3.278, 2.204], [3.101, 2.343, 0.077], [5.524, 4.251, 3.07]], "Sc": [[9.825, 10.321, 0.203], [10.298, 8.546, 8.158], [3.761, 2.044, 6.808], [7.111, 9.426, 2.708]], "Si": [[9.991, 3.897, 2.052], [4.712, 2.272, 10.005], [2.869, 4.777, 6.32], [1.203, 6.389, 4.497], [3.514, 7.458, 5.931], [2.605, 6.303, 1.728], [7.826, 0.593, 7.91], [5.108, 4.631, 1.489], [8.978, 1.199, 3.008], [3.291, 9.229, 8.246], [3.943, 0.447, 3.903], [0.835, 2.701, 7.175], [8.35, 6.457, 8.124], [5.709, 9.764, 9.863]], "Ti": [[8.385, 6.519, 3.393], [10.166, 6.513, 0.198], [5.929, 4.511, 4.778]]}}, "run_times": ["a learned potential's quench at 7 K/ps in LAMMPS, 4 melts to a run, 4 runs (399 atoms): 4,078 to 4,171 s each on 4 vCPUs (AMD EPYC).", "a learned potential's quench of 6 small cells in LAMMPS (81 atoms): 229 s on 4 vCPUs (AMD EPYC).", "r²SCAN relaxation, 6 runs (78 to 81 atoms): 36 to 77 s each on 16 vCPUs (AMD EPYC).", "r²SCAN single point, 6 runs (78 to 81 atoms): 7 to 11 s each on 16 vCPUs (AMD EPYC).", "HSE06 single point, 6 runs (78 to 81 atoms): 12 to 21 s each on 16 vCPUs (AMD EPYC)."]}